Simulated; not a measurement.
{"material": "C222₁ Y₃TaO₇(010) on P6₃mc GaN(11-20)", "family": "junctions of semiconductors and insulators", "design": {"substrate": "GaN", "film": "Y3TaO7", "fit": 1}, "method": "One abrupt interface between two stoichiometric slabs in vacuum, at 0 K, with the film strained to the substrate. Indices are on the axes of each space group's standard setting. Each crystal was relaxed beforehand in r²SCAN+rVV10 in VASP. The learned potential PET-MAD ranked its faces and endings, and with D3 chose the arrangement, and but for magnetic metals and some other magnets set the film's thinning and inner displacements and each slab's far face, which DFT holds as they are. r²SCAN+rVV10 in our DFT code (PAW, 480 eV, dipole correction) relaxed up to 6 Å on each side of the interface, and the same atoms of each slab alone, for up to three pairs of endings. The values are those of the pair with the highest work of separation less the cost of its two cuts, which is the potential's less what the bare slabs gain in DFT. Band edges are those of the unstrained bulk crystals in HSE06, plus any spin–orbit shift from r²SCAN in VASP, lined up by the atoms' potentials in each slab's middle, and followed to the interface along any field there.", "check_against_measurements": {"summary": "The valence offsets were compared with published measurements on 103 pairs, whatever face was measured, and the conduction offsets on 40, many of them derived from measured gaps. They were 0.91 and 0.93 eV off (root mean square). Half of the valence offsets were within 0.38 eV, but 19 missed by over 1 eV, and the worst by 3.9 eV. Sorted afterwards, those with a face that is said to be made neutral by a partly filled plane, or with a warning of a field, did no better than predicting no change, and those with a gap of over 6 eV were about 1.2 eV off. The work and the dipole are unchecked. About a fifth of the library was added after this comparison: most of its magnets, ordered alloys and semimetals, every crystal of over 24 atoms, and those with Pr, Nd or a noble gas.", "properties": {"valence offset": {"bar": "missed, with a mean error in a change of 0.92 eV, against a bar of 0.35 and 1.76 for predicting no change", "least_change_taken_as_resolved": "0.95 eV"}, "conduction offset": {"bar": "missed, with a mean error in a change of 0.70 eV, against a bar of 0.35 and 1.42 for predicting no change", "least_change_taken_as_resolved": "0.95 eV"}}}, "warnings": ["Nothing tests how far the two crystals would react in time, or whether this interface could be grown. Other faces, endings or oxygen contents can give very different values."], "caution": "Some of these results are doubtful; see the notes after them.", "substrate": {"formula": "GaN", "space_group": "P6_3mc", "lattice_lengths_A": [3.182, 3.182, 5.183], "face": "(11-20)", "cells_in_the_ending": 1, "outer_planes_before_relaxing": "Ga₂N₂, Ga₂N₂ at 1.6 Å", "on_the_relaxed_bare_face": "each element's outermost atom lies at a depth of 0.0 Å for N and 0.2 Å for Ga", "hse06_gap_eV": 3.2, "r2scan_rvv10_gap_without_spin_orbit_coupling_eV": 2.32, "spin_orbit_coupling_included": true, "bare_ionisation_energy_eV": 6.63, "bare_electron_affinity_eV": 3.43}, "film": {"formula": "Y3TaO7", "space_group": "C222_1", "lattice_lengths_A": [7.451, 10.467, 7.424], "face": "(010)", "cells_in_the_ending": 1, "outer_planes_before_relaxing": "O, Y₂ at 1.3 Å, O₅ at 2.5 Å (the cut goes through a plane of O₆, and leaves it partly filled, with O)", "on_the_relaxed_bare_face": "each element's outermost atom lies at a depth of 0.0 Å for O, 1.2 Å for Y and 3.4 Å for Ta", "note": "The lattice lengths are the unstrained crystal's, and the bare levels the strained film's.", "hse06_gap_eV": 5.07, "r2scan_rvv10_gap_without_spin_orbit_coupling_eV": 4.06, "spin_orbit_coupling_included": true, "bare_ionisation_energy_eV": 7.15, "bare_electron_affinity_eV": 2.09}, "fit": "1 cell of Y₃TaO₇(010) on 2 of GaN(11-20), with [100] along [1-101], in 57.1 Å² and 184 atoms; the film is strained by +4.8% and −1.5% in the plane and −0.9% along its normal", "values": {"valence_offset_eV": -0.79, "conduction_offset_eV": 1.08, "work_of_separation_J_per_m2": 1.33, "shortest_distance_across_A": 1.83, "interface_dipole_eV": -0.26, "alignment": "straddling (type I), with the lower conduction edge in GaN and the higher valence edge in GaN"}, "standard_errors": {}, "definitions": {"valence_offset_eV": "The film's valence edge less the substrate's.", "conduction_offset_eV": "The film's conduction edge less the substrate's.", "work_of_separation_J_per_m2": "The energy to part the interface into two relaxed slabs, with the film still strained.", "shortest_distance_across_A": "The shortest distance between an atom of the substrate and one of the film.", "interface_dipole_eV": "How far joining raises the film's levels against the substrate's, from where a common vacuum level puts them."}, "search": ["the learned potential PET-MAD, with D3's dispersion, relaxed 32 placings, and has a work of separation of 1.37 J/m² for this one", "GaN ends, before relaxing and in one cell of its face, in Ga₂N₂, Ga₂N₂ at 1.6 Å", "Y₃TaO₇ ends, before relaxing and in one cell of its face, in O, Y₂ at 1.3 Å, O₅ at 2.5 Å (the cut goes through a plane of O₆, and leaves it partly filled, with O)", "Y₃TaO₇ is chiral, and the search may have laid it in either hand"], "other_endings": [], "bonding": "shortest distance across 1.83 Å (O–Ga, the film's atom first); contacts within 1.17 times their covalent radii and 0.7 Å of both atoms' shortest: O–Ga 1.8 per nm² at 1.83 Å, Y–N 3.5 per nm² at 2.42 Å", "structure": {"cell_A": [[5.183, 5.512, 0.0], [-5.183, 5.512, 0.0], [0.0, 0.0, 56.0]], "symbols": "Ga Ga N N Ga Ga N N Ga Ga N N Ga Ga N N Ga Ga N N Ga Ga N N Ga Ga N N Ga Ga N N Ga Ga N N Ga Ga N N Ga Ga N N Ga Ga N N Ga Ga N N Ga Ga N N Ga Ga N N Ga Ga N N Ga Ga N N Ga Ga N N Ga Ga N N Ga Ga N N Ga Ga N N Ga Ga N N Ga Ga N N Ga Ga N N O Y Y O O O O O O Y Y Ta Ta O O O O O O O Y Y Y Y O O O O O O O Y Y Ta Ta O O O O O O O Y Y Y Y O O O O O O O Y Y Ta Ta O O O O O O O Y Y Y Y O O O O O O O Y Y Ta Ta O O O O O O Y Y O", "substrate_atoms": 96, "positions_from_the_learned_potential_A": [[-0.13, 6.24, 7.7], [2.46, 4.78, 7.7], [-1.93, 6.45, 7.48], [0.66, 4.57, 7.48], [-0.0, 9.17, 9.02], [-2.59, 7.37, 9.02], [3.23, 3.68, 9.06], [0.64, 1.84, 9.06], [-0.01, 6.42, 10.68], [2.59, 4.6, 10.68], [-1.96, 6.44, 10.65], [0.63, 4.58, 10.65], [-0.0, 9.19, 12.25], [-2.59, 7.35, 12.25], [3.23, 3.67, 12.25], [0.64, 1.84, 12.25], [-0.0, 6.43, 13.84], [2.59, 4.59, 13.84], [-1.95, 6.43, 13.84], [0.64, 4.59, 13.84], [-0.0, 9.19, 15.43], [-2.59, 7.35, 15.43], [3.23, 3.67, 15.43], [0.64, 1.84, 15.43], [-0.0, 6.43, 17.02], [2.59, 4.59, 17.02], [-1.95, 6.43, 17.02], [0.64, 4.59, 17.02], [-0.0, 9.19, 18.61], [-2.59, 7.35, 18.61], [3.23, 3.67, 18.61], [0.64, 1.84, 18.61], [-0.0, 6.43, 20.21], [2.59, 4.59, 20.2], [-1.95, 6.43, 20.19], [0.64, 4.6, 20.21], [-0.01, 9.18, 21.74], [-2.59, 7.36, 21.78], [3.22, 3.69, 21.78], [0.64, 1.84, 21.78], [-0.04, 6.41, 23.43], [2.58, 4.57, 23.43], [-1.96, 6.44, 23.35], [0.62, 4.59, 23.43], [-0.16, 9.05, 24.65], [-2.64, 7.39, 24.98], [3.24, 3.66, 24.95], [0.66, 1.79, 24.96], [-0.13, 0.73, 7.7], [-2.72, 4.78, 7.7], [3.25, 6.45, 7.48], [0.66, 10.09, 7.48], [-0.0, 3.65, 9.02], [2.59, 7.37, 9.02], [-1.95, 3.68, 9.06], [0.64, 7.35, 9.06], [-0.01, 0.91, 10.68], [-2.6, 4.6, 10.68], [3.22, 6.44, 10.65], [0.63, 10.09, 10.65], [-0.0, 3.67, 12.25], [2.59, 7.35, 12.25], [-1.95, 3.67, 12.25], [0.64, 7.35, 12.25], [-0.0, 0.92, 13.84], [-2.59, 4.59, 13.84], [3.23, 6.43, 13.84], [0.64, 10.11, 13.84], [-0.0, 3.67, 15.43], [2.59, 7.35, 15.43], [-1.95, 3.67, 15.43], [0.64, 7.35, 15.43], [-0.0, 0.92, 17.02], [-2.59, 4.59, 17.02], [3.23, 6.43, 17.02], [0.64, 10.11, 17.02], [-0.0, 3.67, 18.61], [2.59, 7.35, 18.61], [-1.95, 3.67, 18.61], [0.64, 7.35, 18.61], [0.0, 0.92, 20.2], [-2.58, 4.6, 20.2], [3.23, 6.42, 20.19], [0.65, 10.11, 20.19], [0.0, 3.67, 21.78], [2.59, 7.34, 21.75], [-1.95, 3.67, 21.8], [0.63, 7.34, 21.82], [0.03, 0.92, 23.4], [-2.56, 4.63, 23.39], [3.24, 6.4, 23.36], [0.67, 10.11, 23.34], [-0.08, 3.44, 24.8], [2.51, 7.5, 24.68], [-1.95, 3.66, 25.0], [0.69, 7.39, 25.01], [3.87, 5.69, 48.52], [2.69, 4.57, 47.26], [-0.12, 1.3, 47.26], [1.28, 2.93, 46.55], [1.32, 6.0, 46.2], [-3.93, 5.38, 46.2], [-1.03, 8.69, 46.3], [-1.59, 2.7, 46.31], [3.88, 5.69, 45.64], [-2.46, 7.39, 45.04], [-0.16, 3.99, 45.04], [0.07, 9.84, 45.11], [2.5, 7.05, 45.11], [1.29, 8.45, 44.42], [-1.43, 2.59, 43.75], [-1.18, 8.8, 43.74], [-4.57, 5.43, 43.6], [1.97, 5.96, 43.6], [-1.31, 5.69, 43.97], [1.28, 2.94, 43.69], [-2.74, 4.25, 42.66], [0.13, 7.14, 42.65], [-0.0, 1.66, 42.3], [2.57, 4.22, 42.3], [1.29, 8.45, 41.31], [3.87, 5.69, 41.19], [-1.17, 3.53, 41.2], [-1.44, 7.86, 41.19], [-3.53, 5.82, 41.15], [0.91, 5.57, 41.15], [1.28, 2.94, 40.55], [0.16, 10.01, 39.86], [2.41, 6.89, 39.86], [-2.6, 7.08, 39.87], [-0.02, 4.31, 39.87], [-1.31, 5.69, 39.21], [1.18, 5.33, 38.59], [-3.79, 6.06, 38.58], [-1.91, 8.27, 38.51], [-0.7, 3.11, 38.51], [1.28, 8.45, 38.52], [3.88, 5.69, 38.41], [-0.15, 7.02, 37.45], [-2.47, 4.37, 37.45], [2.62, 4.45, 37.09], [-0.06, 1.43, 37.09], [-1.3, 5.69, 36.13], [1.28, 2.94, 36.01], [1.42, 6.29, 36.01], [-4.03, 5.1, 36.01], [-0.93, 8.57, 35.96], [-1.68, 2.81, 35.96], [3.88, 5.7, 35.36], [-2.43, 7.25, 34.67], [-0.18, 4.13, 34.67], [-0.0, 9.83, 34.68], [2.57, 7.06, 34.68], [1.28, 8.45, 34.02], [-1.41, 2.57, 33.4], [-1.2, 8.82, 33.4], [-4.51, 5.51, 33.33], [1.89, 5.87, 33.33], [-1.31, 5.69, 33.34], [1.28, 2.94, 33.22], [-2.68, 4.31, 32.2], [0.07, 7.11, 32.3], [0.07, 1.68, 31.87], [2.52, 4.17, 31.89], [1.18, 8.5, 30.95], [3.87, 5.7, 30.64], [-1.23, 3.41, 30.59], [-1.63, 7.69, 31.04], [-3.54, 5.83, 30.83], [0.9, 5.59, 30.84], [1.3, 2.99, 30.13], [0.23, 9.96, 29.51], [2.34, 7.07, 29.71], [-2.6, 7.13, 29.46], [0.1, 4.36, 29.35], [-1.29, 5.74, 28.95], [1.3, 5.62, 28.31], [-3.83, 6.02, 28.33], [-1.46, 8.37, 28.48], [-0.52, 3.54, 27.79], [1.45, 8.55, 28.14], [-0.04, 7.08, 27.3], [-2.4, 4.57, 27.2], [-1.76, 6.36, 26.22]], "relaxed_positions_A": [[-0.13, 6.24, 7.7], [2.46, 4.78, 7.7], [-1.93, 6.45, 7.48], [0.66, 4.57, 7.48], [-0.0, 9.17, 9.02], [-2.59, 7.37, 9.02], [3.23, 3.68, 9.06], [0.64, 1.84, 9.06], [-0.01, 6.42, 10.68], [2.59, 4.6, 10.68], [-1.96, 6.44, 10.65], [0.63, 4.58, 10.65], [-0.0, 9.19, 12.25], [-2.59, 7.35, 12.25], [3.23, 3.67, 12.25], [0.64, 1.84, 12.25], [-0.0, 6.43, 13.84], [2.59, 4.59, 13.84], [-1.95, 6.43, 13.84], [0.64, 4.59, 13.84], [-0.0, 9.19, 15.43], [-2.59, 7.35, 15.43], [3.23, 3.67, 15.43], [0.64, 1.84, 15.43], [-0.0, 6.43, 17.02], [2.59, 4.59, 17.02], [-1.95, 6.43, 17.02], [0.64, 4.59, 17.02], [-0.0, 9.19, 18.61], [-2.59, 7.35, 18.61], [3.23, 3.67, 18.61], [0.64, 1.84, 18.61], [-0.0, 6.43, 20.21], [2.59, 4.59, 20.2], [-1.95, 6.43, 20.19], [0.64, 4.6, 20.21], [-0.01, 9.18, 21.75], [-2.59, 7.35, 21.79], [3.22, 3.68, 21.78], [0.64, 1.84, 21.78], [-0.04, 6.4, 23.44], [2.58, 4.57, 23.43], [-1.95, 6.43, 23.35], [0.62, 4.59, 23.45], [-0.15, 9.06, 24.67], [-2.64, 7.38, 24.98], [3.25, 3.64, 24.94], [0.66, 1.78, 24.96], [-0.13, 0.73, 7.7], [-2.72, 4.78, 7.7], [3.25, 6.45, 7.48], [0.66, 10.09, 7.48], [-0.0, 3.65, 9.02], [2.59, 7.37, 9.02], [-1.95, 3.68, 9.06], [0.64, 7.35, 9.06], [-0.01, 0.91, 10.68], [-2.6, 4.6, 10.68], [3.22, 6.44, 10.65], [0.63, 10.09, 10.65], [-0.0, 3.67, 12.25], [2.59, 7.35, 12.25], [-1.95, 3.67, 12.25], [0.64, 7.35, 12.25], [-0.0, 0.92, 13.84], [-2.59, 4.59, 13.84], [3.23, 6.43, 13.84], [0.64, 10.11, 13.84], [-0.0, 3.67, 15.43], [2.59, 7.35, 15.43], [-1.95, 3.67, 15.43], [0.64, 7.35, 15.43], [-0.0, 0.92, 17.02], [-2.59, 4.59, 17.02], [3.23, 6.43, 17.02], [0.64, 10.11, 17.02], [-0.0, 3.67, 18.61], [2.59, 7.35, 18.61], [-1.95, 3.67, 18.61], [0.64, 7.35, 18.61], [0.0, 0.92, 20.2], [-2.58, 4.6, 20.21], [3.23, 6.42, 20.19], [0.65, 10.11, 20.19], [0.0, 3.67, 21.8], [2.59, 7.34, 21.75], [-1.95, 3.67, 21.8], [0.64, 7.34, 21.82], [0.03, 0.92, 23.41], [-2.56, 4.63, 23.4], [3.25, 6.4, 23.35], [0.67, 10.12, 23.34], [-0.08, 3.45, 24.87], [2.52, 7.49, 24.69], [-1.95, 3.66, 24.99], [0.69, 7.39, 25.0], [3.88, 5.69, 48.49], [2.7, 4.56, 47.23], [-0.12, 1.3, 47.23], [1.29, 2.93, 46.52], [1.32, 6.0, 46.17], [-3.93, 5.38, 46.17], [-1.02, 8.68, 46.27], [-1.58, 2.7, 46.27], [3.88, 5.69, 45.61], [-2.46, 7.39, 45.0], [-0.15, 3.99, 45.01], [0.08, 9.84, 45.08], [2.5, 7.05, 45.08], [1.29, 8.45, 44.38], [-1.42, 2.59, 43.71], [-1.18, 8.8, 43.71], [-4.57, 5.43, 43.57], [1.97, 5.96, 43.56], [-1.3, 5.69, 43.94], [1.29, 2.94, 43.65], [-2.73, 4.25, 42.62], [0.13, 7.13, 42.62], [0.0, 1.65, 42.27], [2.58, 4.22, 42.27], [1.29, 8.45, 41.28], [3.88, 5.69, 41.16], [-1.17, 3.53, 41.16], [-1.43, 7.86, 41.16], [-3.52, 5.82, 41.12], [0.92, 5.57, 41.12], [1.29, 2.94, 40.52], [0.17, 10.01, 39.83], [2.42, 6.89, 39.82], [-2.59, 7.08, 39.84], [-0.02, 4.31, 39.84], [-1.3, 5.69, 39.18], [1.19, 5.33, 38.55], [-3.79, 6.06, 38.55], [-1.91, 8.27, 38.48], [-0.7, 3.11, 38.48], [1.29, 8.45, 38.49], [3.88, 5.69, 38.38], [-0.14, 7.02, 37.42], [-2.46, 4.37, 37.42], [2.63, 4.44, 37.06], [-0.05, 1.43, 37.06], [-1.3, 5.69, 36.1], [1.29, 2.94, 35.98], [1.42, 6.28, 35.98], [-4.02, 5.1, 35.97], [-0.93, 8.57, 35.93], [-1.68, 2.81, 35.93], [3.88, 5.69, 35.33], [-2.43, 7.25, 34.64], [-0.18, 4.13, 34.64], [0.0, 9.83, 34.65], [2.57, 7.06, 34.65], [1.29, 8.45, 33.99], [-1.41, 2.57, 33.37], [-1.2, 8.82, 33.36], [-4.5, 5.51, 33.29], [1.9, 5.87, 33.3], [-1.3, 5.69, 33.3], [1.29, 2.93, 33.19], [-2.68, 4.3, 32.19], [0.07, 7.11, 32.29], [0.08, 1.68, 31.84], [2.53, 4.17, 31.86], [1.18, 8.49, 30.94], [3.88, 5.7, 30.62], [-1.23, 3.4, 30.55], [-1.63, 7.69, 31.02], [-3.53, 5.82, 30.8], [0.9, 5.58, 30.81], [1.3, 2.99, 30.09], [0.24, 9.96, 29.5], [2.35, 7.07, 29.7], [-2.59, 7.12, 29.44], [0.11, 4.37, 29.33], [-1.28, 5.73, 28.93], [1.31, 5.64, 28.3], [-3.81, 6.0, 28.31], [-1.45, 8.36, 28.48], [-0.46, 3.57, 27.72], [1.46, 8.55, 28.13], [-0.03, 7.08, 27.29], [-2.39, 4.56, 27.19], [-1.75, 6.35, 26.21]], "largest_force_eV_per_A": 0.016}, "notes_on_the_results": {"warnings": ["Y₃TaO₇'s bare levels, and so the dipole, are those of its partly filled plane, and may be far from a real surface's. So may the line-up, where the crystals hardly bond."]}, "run_times": ["structure search with the learned potential PET-MAD and D3 (184 atoms): 690 s on 16 vCPUs (AMD EPYC).", "r²SCAN+rVV10 potentials and edges of a bulk crystal in our DFT code, 2 runs (4 to 22 atoms): 6 to 15 s each on 16 vCPUs (AMD EPYC, Intel Xeon).", "HSE06 band edges of a bulk crystal in our DFT code (4 atoms): 9 s on 16 vCPUs (Intel Xeon).", "HSE06 band edges of a bulk crystal in our DFT code (22 atoms): 13 s on 60 vCPUs (AMD EPYC).", "r²SCAN+rVV10 relaxation of a slab in our DFT code, 3 runs (88 to 184 atoms): 81 to 395 s each on 16 vCPUs (Intel Xeon).", "r²SCAN+rVV10 single point of a slab in our DFT code, 3 runs (88 to 184 atoms): 107 to 453 s each on 16 vCPUs (Intel Xeon)."]}